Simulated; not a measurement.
{"formula": "Sr4Sb2O9", "space_group": "P2_1/c", "property": "orbital make-up of the electronic states", "method": {"name": "r²SCAN, with Löwdin's projections of the states", "program": "our DFT code", "known_error": "In our tests on 61 crystals, our DFT code and VASP agreed within 0.05 eV on a centre and 1 point on a share nine times in ten, but another choice of orbitals often changes a share by 10 to 60% of itself, and typically moves a centre by 0.1 eV, or by 0.3 for an early metal's d and 0.7 for a metal's p."}, "notes": ["Our DFT code projects the states on free atoms' orbitals, made orthogonal by Löwdin's method, and our own script averages over energy, so counts and shares are approximate.", "A shell's centre is the mean energy of the middle 80% of its filled states, over all its element's atoms, and its marks are the means around their 10% and 90% points. Its count includes its share of the bonds, so a formally empty shell has one too.", "What a shell has below the lowest energy that is counted, as in the 2s bands of N, O and F, is left out, so its count can be short.", "Energies are from the valence-band top, and states are counted down to −12 eV, or −17 for Sb 5s. A shell may have gaps between its marks, so its centre is a mean and needn't be a level. Weight in a distant band can pull a mark far out, and the centre too.", "The shares of the highest filled and the lowest empty state are means over any states that are degenerate with them. Those within 0.3 eV can differ, since a flatter band nearby can outweigh that state.", "The rest of the states lies in shells that aren't named, such as most elements' outer s, or in no orbital, as between the atoms. Most metals' empty p shells aren't projected on, so their neighbours' counts and shares take in part of that weight.", "The empty d shell of Sr is projected on for the shares, and not for the counts.", "The d shell of Sr is wide enough to take in part of the neighbours' states, so its weight in the filled states can be too high.", "These states are calculated without spin–orbit coupling, which would split Sb 5p.", "The remaining notes are on the crystal's structure and ground state.", "The gap in r²SCAN is typically 20 to 30% too narrow, by our tests."], "values": {"filled_shells": {"Sb 5s": {"electrons_per_atom": 0.7, "centre_eV": -7.42, "lower_mark_eV": -9.7, "upper_mark_eV": -5.7}, "Sb 5p": {"electrons_per_atom": 1.1, "centre_eV": -3.98, "lower_mark_eV": -5.6, "upper_mark_eV": -2.6}, "O 2p": {"electrons_per_atom": 5.2, "centre_eV": -1.68, "lower_mark_eV": -4.4, "upper_mark_eV": -0.5}}, "shares_within_0.3_eV_of_the_valence_band_top_percent": {"O 2p": 95, "Sr 4d": 3, "the rest": 2}, "shares_within_0.3_eV_of_the_conduction_band_bottom_percent": {"O 2p": 37, "Sb 5s": 32, "Sb 5p": 5, "Sr 4d": 3, "the rest": 23}, "shares_of_the_highest_filled_state_percent": {"O 2p": 95, "Sr 4d": 3, "the rest": 2}, "shares_of_the_lowest_empty_state_percent": {"O 2p": 34, "Sb 5s": 29, "Sb 5p": 4, "Sr 4d": 1, "the rest": 33}}, "structure": {"cell": {"a": 8.27, "b": 5.916, "c": 19.408, "beta": 114.97}, "sites": [["Sr", "4e", 0.0737, 0.0323, 0.832], ["Sr", "4e", 0.247, 0.5454, 0.9901], ["Sr", "4e", 0.3409, 0.0031, 0.3334], ["Sr", "4e", 0.4229, 0.0445, 0.1674], ["Sb", "2a", 0, 0, 0], ["Sb", "2b", 0.5, 0, 0], ["Sb", "4e", 0.169, 0.5084, 0.1606], ["O", "4e", 0.0216, 0.7244, 0.0657], ["O", "4e", 0.0416, 0.0213, 0.3195], ["O", "4e", 0.042, 0.2057, 0.0897], ["O", "4e", 0.2643, 0.5191, 0.5253], ["O", "4e", 0.272, 0.722, 0.7206], ["O", "4e", 0.2914, 0.1932, 0.7467], ["O", "4e", 0.3478, 0.0352, 0.624], ["O", "4e", 0.366, 0.6572, 0.4042], ["O", "4e", 0.4217, 0.2167, 0.4474]], "relaxed_in": "r²SCAN", "starting_structure": "a guess, made by putting other elements into another crystal's structure, and relaxing or resizing it with learned potentials"}, "ground_state": {"method": "r²SCAN", "program": "our DFT code", "energy_above_hull_meV_per_atom": 11, "magnetic_order": "none"}, "run_times": {"this_property": ["Our DFT code, r²SCAN single point with density of states, 2 runs (60 atoms, 45 k-points, 280-point k-mesh for the density of states): 5.4 to 12 min each on 16 vCPUs.", "Of these, the runs added for the analysis of the shells (methods run: r²SCAN) used 87 vCPU-minutes.", "Of these, the runs added for the analysis of the band edges (methods run: r²SCAN) used 3.2 vCPU-hours.", "A calculation may also rest on runs that weren't added for it."]}}